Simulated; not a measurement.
{"material": "amorphous Si₈₀Y₁₅Al₅ oxynitride with 23% N", "family": "silicate, aluminate and oxynitride glasses", "design": {"Al": 5, "Mg": 0, "Sr": 0, "La": 0, "Y": 15, "Sc": 0, "Ta": 0, "Ti": 0, "nitrogen": 23}, "nominal_atomic_percent": {"Si": 29.59, "Y": 5.55, "Al": 1.85, "O": 48.52, "N": 14.49}, "method": "One small cell of this glass, which a learned potential quenched from the melt. r²SCAN in the DFT code relaxed the atoms without spin, in a cell whose volume the potential had set, and HSE06 was run on the result. A gap lies between a cell's highest filled and lowest empty levels at Γ, so tail and defect states count. The formation energy is from the elements' crystals and O₂ and N₂ molecules, with no correction. The quench is many orders of magnitude faster than any real melt's, and the glass has no hydrogen or pores, so a deposited film may be denser or lighter. This composition may crystallise, unmix or lose nitrogen when it is really melted.", "check_against_measurements": "None of these values has been checked against measurements.", "atoms_in_the_cell": {"Al": 1, "N": 12, "O": 39, "Si": 24, "Y": 5}, "shows_crystalline_order": false, "formation_energy_ev_per_atom": -2.554, "r2scan_gap_ev": 3.618, "hse06_gap_ev": 4.556, "relaxation": {"converged": true, "steps": 6, "energy_change_ev": -0.174, "largest_force_left_ev_per_angstrom": 0.044}, "structure_from_the_learned_potential": {"cubic_cell_side_angstrom": 10.296, "positions_angstrom": {"Al": [[5.501, 4.45, 4.509]], "N": [[0.967, 3.937, 6.574], [2.688, 1.36, 2.782], [6.342, 8.466, 6.495], [8.593, 7.393, 3.502], [8.455, 9.823, 4.721], [1.049, 3.099, 1.339], [5.787, 3.268, 8.614], [8.344, 6.77, 0.866], [4.36, 3.308, 3.621], [1.309, 10.268, 6.796], [0.69, 8.517, 3.838], [0.07, 0.863, 3.068]], "O": [[4.656, 10.228, 1.524], [10.023, 4.748, 4.207], [2.937, 7.189, 3.062], [6.028, 10.083, 8.874], [9.44, 10.089, 8.144], [5.965, 3.971, 6.085], [7.695, 1.626, 3.166], [2.929, 8.657, 5.278], [1.951, 5.737, 8.507], [7.396, 7.354, 8.727], [5.224, 7.745, 2.152], [1.73, 3.146, 4.136], [0.953, 6.432, 0.57], [8.651, 3.687, 1.743], [4.548, 5.342, 1.869], [3.297, 1.179, 5.374], [3.999, 9.915, 7.298], [7.691, 4.693, 9.612], [1.817, 3.089, 8.943], [9.594, 9.115, 1.476], [5.849, 9.638, 3.894], [7.168, 9.216, 1.58], [9.893, 8.118, 6.23], [8.523, 3.068, 7.71], [7.071, 4.1, 3.771], [1.789, 6.099, 5.014], [6.011, 2.985, 1.589], [7.8, 6.117, 6.369], [5.021, 6.097, 4.31], [7.571, 1.795, 9.833], [5.477, 5.987, 7.646], [0.883, 8.139, 8.603], [2.811, 1.143, 0.107], [9.305, 2.084, 5.264], [3.717, 3.3, 0.656], [9.666, 6.064, 8.812], [1.904, 9.482, 1.594], [3.603, 4.155, 7.263], [6.292, 0.556, 6.21]], "Si": [[0.83, 6.633, 9.287], [6.818, 9.616, 5.231], [4.429, 6.588, 2.912], [2.833, 10.063, 6.159], [9.422, 8.343, 4.64], [8.244, 6.215, 9.608], [7.418, 3.103, 2.515], [2.062, 7.61, 4.36], [5.609, 9.817, 7.322], [2.081, 4.305, 7.794], [7.463, 3.215, 8.946], [6.748, 6.952, 7.219], [1.135, 2.163, 2.704], [3.221, 2.197, 4.137], [5.209, 4.363, 7.485], [1.097, 4.593, 5.04], [3.034, 0.316, 1.53], [2.211, 2.747, 0.206], [4.585, 3.749, 1.981], [0.529, 9.552, 2.482], [0.26, 9.086, 7.413], [8.387, 8.003, 1.966], [8.948, 1.047, 4.069], [5.72, 9.234, 2.356]], "Y": [[0.051, 1.849, 7.218], [8.371, 4.202, 5.719], [5.264, 1.659, 9.95], [8.043, 9.893, 9.75], [9.905, 5.354, 1.968]]}}, "structure_relaxed_by_dft": {"cubic_cell_side_angstrom": 10.296, "positions_angstrom": {"Al": [[5.495, 4.461, 4.541]], "N": [[1.019, 3.926, 6.578], [2.708, 1.352, 2.753], [6.361, 8.493, 6.494], [8.592, 7.368, 3.496], [8.458, 9.816, 4.699], [1.055, 3.1, 1.339], [5.8, 3.241, 8.602], [8.341, 6.803, 0.853], [4.339, 3.322, 3.657], [1.291, 10.236, 6.814], [0.687, 8.493, 3.824], [0.085, 0.865, 3.072]], "O": [[4.642, 10.186, 1.52], [10.018, 4.73, 4.232], [2.949, 7.227, 3.043], [6.048, 10.134, 8.828], [9.383, 10.062, 8.086], [5.982, 3.988, 6.112], [7.724, 1.643, 3.145], [2.917, 8.633, 5.298], [1.957, 5.756, 8.524], [7.448, 7.387, 8.701], [5.268, 7.704, 2.149], [1.708, 3.108, 4.115], [0.962, 6.447, 0.597], [8.63, 3.735, 1.726], [4.532, 5.332, 1.883], [3.252, 1.166, 5.375], [3.999, 9.927, 7.288], [7.633, 4.713, 9.598], [1.87, 3.106, 8.958], [9.575, 9.128, 1.505], [5.836, 9.608, 3.89], [7.154, 9.233, 1.571], [9.883, 8.093, 6.21], [8.54, 3.065, 7.734], [7.057, 4.105, 3.784], [1.812, 6.069, 4.975], [6.01, 2.999, 1.611], [7.799, 6.134, 6.358], [4.99, 6.099, 4.332], [7.589, 1.812, 9.872], [5.516, 5.998, 7.68], [0.807, 8.12, 8.627], [2.835, 1.136, 0.091], [9.293, 2.082, 5.259], [3.74, 3.292, 0.661], [9.669, 5.984, 8.867], [1.881, 9.486, 1.565], [3.628, 4.191, 7.279], [6.264, 0.58, 6.152]], "Si": [[0.811, 6.615, 9.316], [6.822, 9.623, 5.215], [4.424, 6.579, 2.92], [2.811, 10.039, 6.166], [9.421, 8.325, 4.629], [8.236, 6.216, 9.609], [7.432, 3.131, 2.523], [2.07, 7.602, 4.349], [5.612, 9.851, 7.286], [2.106, 4.329, 7.811], [7.48, 3.221, 8.956], [6.766, 6.976, 7.216], [1.151, 2.158, 2.695], [3.223, 2.174, 4.127], [5.227, 4.388, 7.508], [1.095, 4.581, 5.043], [3.037, 0.299, 1.508], [2.221, 2.746, 0.224], [4.573, 3.741, 2.005], [0.53, 9.548, 2.486], [0.233, 9.051, 7.41], [8.363, 8.006, 1.974], [8.954, 1.044, 4.058], [5.717, 9.205, 2.344]], "Y": [[0.046, 1.834, 7.171], [8.343, 4.217, 5.736], [5.294, 1.693, 9.966], [8.05, 9.859, 9.718], [9.883, 5.431, 2.001]]}}, "run_times": ["a learned potential's quench at 7 K/ps in LAMMPS, 4 melts to a run, 4 runs (398 to 400 atoms): 3,445 to 3,660 s each on 4 vCPUs (AMD EPYC).", "a learned potential's quench of 6 small cells in LAMMPS (81 atoms): 217 s on 4 vCPUs (AMD EPYC).", "r²SCAN relaxation, 6 runs (79 to 81 atoms): 29 to 71 s each on 16 vCPUs (AMD EPYC, Intel Xeon).", "r²SCAN single point, 6 runs (79 to 81 atoms): 8 to 22 s each on 16 vCPUs (Intel Xeon).", "HSE06 single point, 6 runs (79 to 81 atoms): 18 to 35 s each on 16 vCPUs (Intel Xeon)."]}